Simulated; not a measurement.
{"material": "I4/mmm SrO₂(001) on P4₂/mnm MgF₂(100)", "family": "junctions of semiconductors and insulators", "design": {"substrate": "MgF2", "film": "SrO2", "fit": 1}, "method": "One abrupt interface between two stoichiometric slabs in vacuum, at 0 K, with the film strained to the substrate. Indices are on the axes of each space group's standard setting. Each crystal was relaxed beforehand in r²SCAN+rVV10 in VASP. The learned potential PET-MAD ranked its faces and endings, and with D3 chose the arrangement, and but for magnetic metals and some other magnets set the film's thinning and inner displacements and each slab's far face, which DFT holds as they are. r²SCAN+rVV10 in our DFT code (PAW, 480 eV, dipole correction) relaxed up to 6 Å on each side of the interface, and the same atoms of each slab alone, for up to three pairs of endings. The values are those of the pair with the highest work of separation less the cost of its two cuts, which is the potential's less what the bare slabs gain in DFT. Band edges are those of the unstrained bulk crystals in HSE06, plus any spin–orbit shift from r²SCAN in VASP, lined up by the atoms' potentials in each slab's middle, and followed to the interface along any field there.", "check_against_measurements": {"summary": "The valence offsets were compared with published measurements on 103 pairs, whatever face was measured, and the conduction offsets on 40, many of them derived from measured gaps. They were 0.91 and 0.93 eV off (root mean square). Half of the valence offsets were within 0.38 eV, but 19 missed by over 1 eV, and the worst by 3.9 eV. Sorted afterwards, those with a face that is said to be made neutral by a partly filled plane, or with a warning of a field, did no better than predicting no change, and those with a gap of over 6 eV were about 1.2 eV off. The work and the dipole are unchecked. About a fifth of the library was added after this comparison: most of its magnets, ordered alloys and semimetals, every crystal of over 24 atoms, and those with Pr, Nd or a noble gas.", "properties": {"valence offset": {"bar": "missed, with a mean error in a change of 0.92 eV, against a bar of 0.35 and 1.76 for predicting no change", "least_change_taken_as_resolved": "0.95 eV"}, "conduction offset": {"bar": "missed, with a mean error in a change of 0.70 eV, against a bar of 0.35 and 1.42 for predicting no change", "least_change_taken_as_resolved": "0.95 eV"}}}, "known_limit": "Our DFT code often warns that a k-mesh, which is shifted off Γ, lacks the crystal's symmetry. For 107 bulk crystals with that warning, the HSE06 gaps were within 0.1 eV of VASP's. Its effect on the slabs is untested.", "warnings": ["Nothing tests how far the two crystals would react in time, or whether this interface could be grown. Other faces, endings or oxygen contents can give very different values."], "substrate": {"formula": "MgF2", "space_group": "P4_2/mnm", "lattice_lengths_A": [4.586, 4.586, 3.027], "face": "(100)", "cells_in_the_ending": 1, "outer_planes_before_relaxing": "F, Mg at 0.9 Å, F at 1.8 Å, F at 2.3 Å", "on_the_relaxed_bare_face": "each element's outermost atom lies at a depth of 0.0 Å for F and 1.0 Å for Mg", "hse06_gap_eV": 9.63, "r2scan_rvv10_gap_without_spin_orbit_coupling_eV": 8.14, "spin_orbit_coupling_included": false, "bare_ionisation_energy_eV": 11.61, "bare_electron_affinity_eV": 1.98}, "film": {"formula": "SrO2", "space_group": "I4/mmm", "lattice_lengths_A": [3.532, 3.532, 6.64], "face": "(001)", "cells_in_the_ending": 1, "outer_planes_before_relaxing": "O, Sr at 0.7 Å, O at 1.5 Å", "on_the_relaxed_bare_face": "each element's outermost atom lies at a depth of 0.0 Å for O and 0.8 Å for Sr", "note": "The lattice lengths are the unstrained crystal's, and the bare levels the strained film's.", "hse06_gap_eV": 4.7, "r2scan_rvv10_gap_without_spin_orbit_coupling_eV": 3.46, "spin_orbit_coupling_included": true, "bare_ionisation_energy_eV": 5.87, "bare_electron_affinity_eV": 1.17}, "fit": "6 cells of SrO₂(001) on 5 of MgF₂(100), with [120] along [012], in 69.4 Å² and 228 atoms; the film is strained by −3.2% and −4.2% in the plane and +2.4% along its normal", "values": {"valence_offset_eV": 5.69, "conduction_offset_eV": 0.76, "work_of_separation_J_per_m2": 0.25, "shortest_distance_across_A": 2.51, "interface_dipole_eV": -0.06, "alignment": "staggered (type II), with the lower conduction edge in MgF₂ and the higher valence edge in SrO₂"}, "standard_errors": {}, "definitions": {"valence_offset_eV": "The film's valence edge less the substrate's.", "conduction_offset_eV": "The film's conduction edge less the substrate's.", "work_of_separation_J_per_m2": "The energy to part the interface into two relaxed slabs, with the film still strained.", "shortest_distance_across_A": "The shortest distance between an atom of the substrate and one of the film.", "interface_dipole_eV": "How far joining raises the film's levels against the substrate's, from where a common vacuum level puts them."}, "search": ["the learned potential PET-MAD, with D3's dispersion, relaxed 32 placings, and has a work of separation of 0.31 J/m² for this one", "MgF₂ ends, before relaxing and in one cell of its face, in F, Mg at 0.9 Å, F at 1.8 Å, F at 2.3 Å", "SrO₂ ends, before relaxing and in one cell of its face, in O, Sr at 0.7 Å, O at 1.5 Å"], "other_endings": [], "bonding": "shortest distance across 2.51 Å (O–F, the film's atom first); contacts within 1.17 times their covalent radii and 0.7 Å of both atoms' shortest: Sr–F 2.9 per nm² at 2.76–2.77 Å", "structure": {"cell_A": [[-6.053, 4.586, 0.0], [-3.027, -9.173, 0.0], [0.0, 0.0, 53.76]], "symbols": "F Mg F F Mg F F Mg F F Mg F F Mg F F Mg F F Mg F F Mg F F Mg F F Mg F F Mg F F Mg F F Mg F F Mg F F Mg F F Mg F F Mg F F Mg F F Mg F F Mg F F Mg F F Mg F F Mg F F Mg F F Mg F F Mg F F Mg F F Mg F F Mg F F Mg F F Mg F F Mg F F Mg F F Mg F F Mg F F Mg F F Mg F F Mg F F Mg F F Mg F O Sr O O Sr O O Sr O O Sr O O Sr O O Sr O O Sr O O Sr O O Sr O O Sr O O Sr O O Sr O O Sr O O Sr O O Sr O O Sr O O Sr O O Sr O O Sr O O Sr O O Sr O O Sr O O Sr O O Sr O O Sr O O Sr O O Sr O O Sr O O Sr O O Sr O O Sr O O Sr O O Sr O O Sr O O Sr O O Sr O", "substrate_atoms": 120, "positions_from_the_learned_potential_A": [[-6.05, -2.95, 7.45], [-4.54, -2.35, 8.43], [-6.05, -1.28, 9.27], [-4.54, -3.63, 9.89], [-6.05, -4.58, 10.77], [-4.54, -0.93, 11.65], [-6.05, -3.21, 12.17], [-4.54, -2.29, 13.08], [-6.05, -1.39, 13.98], [-4.54, -3.68, 14.46], [-6.05, -4.59, 15.37], [-4.54, -0.9, 16.27], [-6.05, -3.2, 16.76], [-4.54, -2.29, 17.66], [-6.05, -1.39, 18.57], [-4.54, -3.68, 19.05], [-6.05, -4.59, 19.95], [-4.54, -0.92, 20.88], [-6.05, -3.23, 21.42], [-4.54, -2.29, 22.28], [-6.03, -1.34, 23.23], [-4.54, -3.56, 23.82], [-6.08, -4.68, 24.58], [-4.47, -0.26, 25.74], [-6.05, 1.64, 7.45], [-4.54, 2.24, 8.43], [-6.05, 3.31, 9.27], [-4.54, 0.95, 9.89], [-6.05, 0.0, 10.77], [-7.57, -5.51, 11.65], [-6.05, 1.37, 12.17], [-4.54, 2.29, 13.08], [-6.05, 3.2, 13.98], [-4.54, 0.9, 14.46], [-6.05, 0.0, 15.37], [-7.57, -5.49, 16.27], [-6.05, 1.39, 16.76], [-4.54, 2.29, 17.66], [-6.05, 3.2, 18.57], [-4.54, 0.9, 19.05], [-6.05, 0.0, 19.95], [-7.56, -5.51, 20.84], [-6.07, 1.35, 21.38], [-4.54, 2.29, 22.21], [-6.04, 3.24, 23.09], [-4.54, 0.99, 23.66], [-6.03, 0.03, 24.63], [-7.62, -5.34, 25.53], [-3.03, -2.95, 7.45], [-1.51, -2.35, 8.43], [-3.03, -1.28, 9.27], [-1.51, -3.63, 9.89], [-3.03, -4.58, 10.77], [-1.51, -0.93, 11.65], [-3.03, -3.21, 12.17], [-1.51, -2.29, 13.08], [-3.03, -1.39, 13.98], [-1.51, -3.68, 14.46], [-3.03, -4.59, 15.37], [-1.51, -0.9, 16.27], [-3.03, -3.2, 16.76], [-1.51, -2.29, 17.66], [-3.03, -1.39, 18.57], [-1.51, -3.68, 19.05], [-3.03, -4.59, 19.95], [-1.52, -0.92, 20.87], [-3.03, -3.24, 21.41], [-1.52, -2.3, 22.27], [-3.05, -1.34, 23.16], [-1.52, -3.57, 23.82], [-3.02, -4.68, 24.63], [-1.5, -0.84, 25.37], [-3.03, 1.64, 7.45], [-4.54, -6.94, 8.43], [-6.05, -5.86, 9.27], [-1.51, 0.95, 9.89], [-3.03, 0.0, 10.77], [-4.54, -5.51, 11.65], [-3.03, 1.37, 12.17], [-4.54, -6.88, 13.08], [-6.05, -5.97, 13.98], [-1.51, 0.9, 14.46], [-3.03, 0.0, 15.37], [-4.54, -5.49, 16.27], [-3.03, 1.39, 16.76], [-4.54, -6.88, 17.66], [-6.05, -5.97, 18.57], [-1.51, 0.9, 19.05], [-3.03, 0.0, 19.95], [-4.54, -5.5, 20.86], [-3.0, 1.36, 21.38], [-4.53, -6.86, 22.25], [-6.07, -5.93, 23.12], [-1.5, 1.07, 23.79], [-3.0, -0.0, 24.55], [-4.58, -5.35, 25.52], [-3.03, -7.53, 7.45], [-7.57, -2.35, 8.43], [-3.03, -5.86, 9.27], [-7.57, -3.63, 9.89], [-3.03, -9.17, 10.77], [-7.57, -0.93, 11.65], [-3.03, -7.8, 12.17], [-7.57, -2.29, 13.08], [-3.03, -5.97, 13.98], [-7.57, -3.68, 14.46], [0.0, 0.0, 15.37], [-7.57, -0.9, 16.27], [-3.03, -7.78, 16.76], [-7.57, -2.29, 17.66], [-3.03, -5.97, 18.57], [-7.57, -3.68, 19.05], [0.0, 0.0, 19.95], [-7.56, -0.91, 20.88], [-3.01, -7.82, 21.41], [-7.55, -2.28, 22.28], [-3.01, -5.92, 23.16], [-7.56, -3.56, 23.79], [-6.06, 4.52, 24.52], [-7.52, -0.73, 25.61], [-5.67, -4.21, 46.31], [-3.4, -4.98, 45.52], [-5.66, -4.21, 44.8], [-3.4, -4.97, 42.89], [-7.19, -1.15, 42.14], [-3.4, -4.97, 41.39], [-7.18, -1.15, 39.5], [-3.4, -4.97, 38.74], [-7.18, -1.15, 37.99], [-3.4, -4.97, 36.1], [-7.18, -1.15, 35.34], [-3.4, -4.97, 34.59], [-7.18, -1.15, 32.69], [-3.39, -4.97, 31.94], [-7.18, -1.15, 31.19], [-3.33, -4.97, 29.34], [-7.19, -1.15, 28.32], [-3.44, -4.95, 27.85], [-4.15, 0.37, 46.31], [-1.88, -0.39, 45.52], [-4.15, 0.38, 44.8], [-1.89, -0.38, 42.89], [-5.67, 3.44, 42.14], [-1.88, -0.38, 41.39], [-5.67, 3.44, 39.5], [-1.88, -0.38, 38.74], [-5.67, 3.44, 37.99], [-1.88, -0.38, 36.1], [-5.67, 3.44, 35.34], [-1.88, -0.38, 34.59], [-5.67, 3.44, 32.69], [-1.88, -0.38, 31.92], [-5.67, 3.44, 31.19], [-1.89, -0.36, 29.32], [-5.65, 3.43, 28.39], [-1.87, -0.37, 27.82], [-5.67, 3.43, 46.31], [-6.42, -6.51, 45.52], [-5.66, 3.43, 44.8], [-6.43, -6.5, 42.89], [-4.16, -7.26, 42.14], [-6.42, -6.5, 41.39], [-4.15, -7.26, 39.5], [-6.42, -6.5, 38.74], [-4.15, -7.26, 37.99], [-6.42, -6.5, 36.1], [-4.15, -7.26, 35.34], [-6.42, -6.5, 34.59], [-4.15, -7.26, 32.69], [-6.44, -6.51, 31.94], [-4.16, -7.25, 31.2], [-6.46, -6.56, 29.29], [-4.16, -7.25, 28.61], [-6.4, -6.52, 27.78], [-4.15, -7.27, 46.31], [-7.94, -3.45, 45.52], [-4.15, -7.27, 44.8], [-7.94, -3.44, 42.89], [-5.67, -4.2, 42.14], [-7.94, -3.44, 41.39], [-5.67, -4.21, 39.5], [-7.94, -3.44, 38.74], [-5.67, -4.2, 37.99], [-7.94, -3.44, 36.1], [-5.67, -4.2, 35.34], [-7.94, -3.44, 34.59], [-5.67, -4.21, 32.69], [-7.94, -3.44, 31.92], [-5.67, -4.21, 31.2], [-7.94, -3.43, 29.21], [-5.67, -4.24, 28.65], [-7.93, -3.45, 27.71], [-7.18, -1.16, 46.31], [-4.91, -1.92, 45.52], [-7.18, -1.15, 44.8], [-4.92, -1.91, 42.89], [-2.65, -2.68, 42.14], [-4.91, -1.91, 41.39], [-2.64, -2.68, 39.5], [-4.91, -1.91, 38.74], [-2.64, -2.68, 37.99], [-4.91, -1.91, 36.1], [-2.64, -2.68, 35.34], [-4.91, -1.91, 34.59], [-2.64, -2.68, 32.69], [-4.92, -1.9, 31.93], [-2.65, -2.67, 31.2], [-4.96, -1.92, 29.28], [-2.64, -2.66, 28.64], [-4.9, -2.01, 27.78], [-2.64, -2.68, 46.31], [-6.42, 1.14, 45.52], [-2.64, -2.68, 44.8], [-6.43, 1.15, 42.89], [-4.16, 0.38, 42.14], [-6.42, 1.15, 41.39], [-4.15, 0.38, 39.5], [-6.42, 1.15, 38.74], [-4.15, 0.38, 37.99], [-6.42, 1.15, 36.1], [-4.15, 0.38, 35.34], [-6.42, 1.15, 34.59], [-4.15, 0.38, 32.69], [-6.42, 1.14, 31.91], [-4.16, 0.38, 31.19], [-6.4, 1.14, 29.18], [-4.17, 0.34, 28.42], [-6.47, 1.17, 27.67]], "relaxed_positions_A": [[-6.05, -2.95, 7.45], [-4.54, -2.35, 8.43], [-6.05, -1.28, 9.27], [-4.54, -3.63, 9.89], [-6.05, -4.58, 10.77], [-4.54, -0.93, 11.65], [-6.05, -3.21, 12.17], [-4.54, -2.29, 13.08], [-6.05, -1.39, 13.98], [-4.54, -3.68, 14.46], [-6.05, -4.59, 15.37], [-4.54, -0.9, 16.27], [-6.05, -3.2, 16.76], [-4.54, -2.29, 17.66], [-6.05, -1.39, 18.57], [-4.54, -3.68, 19.05], [-6.05, -4.59, 19.95], [-4.55, -0.93, 20.86], [-6.05, -3.22, 21.41], [-4.55, -2.29, 22.31], [-6.03, -1.32, 23.21], [-4.54, -3.56, 23.85], [-6.08, -4.7, 24.58], [-4.47, -0.3, 25.72], [-6.05, 1.64, 7.45], [-4.54, 2.24, 8.43], [-6.05, 3.31, 9.27], [-4.54, 0.95, 9.89], [-6.05, 0.0, 10.77], [-7.57, -5.51, 11.65], [-6.05, 1.37, 12.17], [-4.54, 2.29, 13.08], [-6.05, 3.2, 13.98], [-4.54, 0.9, 14.46], [-6.05, 0.0, 15.37], [-7.57, -5.49, 16.27], [-6.05, 1.39, 16.76], [-4.54, 2.29, 17.66], [-6.05, 3.2, 18.57], [-4.54, 0.9, 19.05], [-6.05, 0.0, 19.95], [-7.56, -5.52, 20.81], [-6.08, 1.36, 21.38], [-4.54, 2.29, 22.22], [-6.04, 3.27, 23.06], [-4.54, 1.0, 23.67], [-6.03, 0.04, 24.66], [-7.61, -5.4, 25.47], [-3.03, -2.95, 7.45], [-1.51, -2.35, 8.43], [-3.03, -1.28, 9.27], [-1.51, -3.63, 9.89], [-3.03, -4.58, 10.77], [-1.51, -0.93, 11.65], [-3.03, -3.21, 12.17], [-1.51, -2.29, 13.08], [-3.03, -1.39, 13.98], [-1.51, -3.68, 14.46], [-3.03, -4.59, 15.37], [-1.51, -0.9, 16.27], [-3.03, -3.2, 16.76], [-1.51, -2.29, 17.66], [-3.03, -1.39, 18.57], [-1.51, -3.68, 19.05], [-3.03, -4.59, 19.95], [-1.52, -0.93, 20.85], [-3.04, -3.24, 21.41], [-1.53, -2.29, 22.3], [-3.05, -1.32, 23.13], [-1.53, -3.57, 23.82], [-3.02, -4.69, 24.67], [-1.5, -0.88, 25.32], [-3.03, 1.64, 7.45], [-4.54, -6.94, 8.43], [-6.05, -5.86, 9.27], [-1.51, 0.95, 9.89], [-3.03, 0.0, 10.77], [-4.54, -5.51, 11.65], [-3.03, 1.37, 12.17], [-4.54, -6.88, 13.08], [-6.05, -5.97, 13.98], [-1.51, 0.9, 14.46], [-3.03, 0.0, 15.37], [-4.54, -5.49, 16.27], [-3.03, 1.39, 16.76], [-4.54, -6.88, 17.66], [-6.05, -5.97, 18.57], [-1.51, 0.9, 19.05], [-3.03, 0.0, 19.95], [-4.53, -5.51, 20.84], [-3.0, 1.36, 21.37], [-4.52, -6.85, 22.27], [-6.07, -5.91, 23.07], [-1.49, 1.07, 23.79], [-3.0, 0.0, 24.56], [-4.59, -5.46, 25.44], [-3.03, -7.53, 7.45], [-7.57, -2.35, 8.43], [-3.03, -5.86, 9.27], [-7.57, -3.63, 9.89], [-3.03, -9.17, 10.77], [-7.57, -0.93, 11.65], [-3.03, -7.8, 12.17], [-7.57, -2.29, 13.08], [-3.03, -5.97, 13.98], [-7.57, -3.68, 14.46], [0.0, 0.0, 15.37], [-7.57, -0.9, 16.27], [-3.03, -7.78, 16.76], [-7.57, -2.29, 17.66], [-3.03, -5.97, 18.57], [-7.57, -3.68, 19.05], [0.0, 0.0, 19.95], [-7.56, -0.92, 20.86], [-3.01, -7.81, 21.4], [-7.55, -2.26, 22.3], [-3.01, -5.9, 23.14], [-7.56, -3.56, 23.79], [-6.05, 4.52, 24.53], [-7.51, -0.77, 25.58], [-5.68, -4.23, 46.23], [-3.41, -4.99, 45.44], [-5.68, -4.23, 44.72], [-3.42, -4.98, 42.81], [-7.2, -1.16, 42.05], [-3.41, -4.98, 41.31], [-7.2, -1.16, 39.41], [-3.41, -4.98, 38.66], [-7.2, -1.16, 37.91], [-3.41, -4.99, 36.01], [-7.19, -1.16, 35.26], [-3.41, -4.98, 34.51], [-7.2, -1.16, 32.61], [-3.4, -4.99, 31.88], [-7.2, -1.16, 31.11], [-3.35, -4.97, 29.25], [-7.21, -1.16, 28.3], [-3.45, -4.95, 27.75], [-4.17, 0.36, 46.23], [-1.9, -0.41, 45.44], [-4.16, 0.36, 44.72], [-1.9, -0.4, 42.81], [-5.69, 3.42, 42.05], [-1.9, -0.4, 41.31], [-5.68, 3.42, 39.41], [-1.9, -0.4, 38.66], [-5.68, 3.42, 37.91], [-1.9, -0.4, 36.01], [-5.68, 3.42, 35.26], [-1.9, -0.4, 34.51], [-5.68, 3.42, 32.61], [-1.9, -0.4, 31.85], [-5.68, 3.43, 31.11], [-1.91, -0.37, 29.25], [-5.67, 3.42, 28.38], [-1.89, -0.38, 27.75], [-5.68, 3.41, 46.23], [-6.44, -6.52, 45.44], [-5.68, 3.42, 44.72], [-6.44, -6.51, 42.81], [-4.17, -7.28, 42.05], [-6.44, -6.51, 41.31], [-4.17, -7.28, 39.41], [-6.44, -6.51, 38.66], [-4.17, -7.28, 37.91], [-6.44, -6.51, 36.01], [-4.17, -7.28, 35.26], [-6.44, -6.51, 34.51], [-4.17, -7.28, 32.61], [-6.45, -6.52, 31.86], [-4.16, -7.27, 31.12], [-6.47, -6.57, 29.23], [-4.18, -7.26, 28.57], [-6.42, -6.53, 27.73], [-4.17, -7.29, 46.23], [-7.95, -3.46, 45.44], [-4.16, -7.28, 44.72], [-7.96, -3.46, 42.81], [-5.69, -4.22, 42.05], [-7.95, -3.46, 41.31], [-5.68, -4.22, 39.41], [-7.95, -3.46, 38.66], [-5.68, -4.22, 37.91], [-7.95, -3.46, 36.01], [-5.68, -4.22, 35.26], [-7.95, -3.46, 34.51], [-5.68, -4.22, 32.61], [-7.95, -3.45, 31.86], [-5.68, -4.23, 31.12], [-7.96, -3.44, 29.13], [-5.68, -4.25, 28.61], [-7.95, -3.47, 27.62], [-7.19, -1.17, 46.23], [-4.92, -1.94, 45.44], [-7.19, -1.17, 44.72], [-4.93, -1.93, 42.81], [-2.66, -2.69, 42.05], [-4.93, -1.93, 41.31], [-2.66, -2.69, 39.41], [-4.92, -1.93, 38.66], [-2.66, -2.69, 37.91], [-4.93, -1.93, 36.01], [-2.65, -2.69, 35.26], [-4.93, -1.93, 34.51], [-2.66, -2.69, 32.61], [-4.93, -1.92, 31.86], [-2.65, -2.69, 31.12], [-4.98, -1.94, 29.22], [-2.65, -2.67, 28.6], [-4.91, -2.02, 27.72], [-2.65, -2.7, 46.23], [-6.44, 1.12, 45.44], [-2.65, -2.7, 44.72], [-6.44, 1.13, 42.81], [-4.17, 0.37, 42.05], [-6.44, 1.13, 41.31], [-4.17, 0.37, 39.41], [-6.44, 1.13, 38.66], [-4.17, 0.37, 37.91], [-6.44, 1.13, 36.01], [-4.17, 0.37, 35.26], [-6.44, 1.13, 34.51], [-4.17, 0.37, 32.61], [-6.43, 1.13, 31.85], [-4.17, 0.36, 31.11], [-6.42, 1.12, 29.11], [-4.19, 0.33, 28.4], [-6.48, 1.16, 27.6]], "largest_force_eV_per_A": 0.047}, "notes_on_the_results": {"warnings": ["In the slab of SrO₂, the elements' potentials have shifted from the bulk's by amounts that differ by 0.51 eV, and their mean places its edges."]}, "run_times": ["structure search with the learned potential PET-MAD and D3 (228 atoms): 404 s on 16 vCPUs (AMD EPYC).", "r²SCAN+rVV10 potentials and edges of a bulk crystal in our DFT code, 2 runs (3 to 6 atoms): 3 to 7 s each on 16 vCPUs (AMD EPYC, Intel Xeon).", "HSE06 band edges of a bulk crystal in our DFT code, 2 runs (3 to 6 atoms): 5 to 8 s each on 16 vCPUs (Intel Xeon).", "r²SCAN+rVV10 relaxation of a slab in our DFT code, 3 runs (108 to 228 atoms): 59 to 483 s each on 16 vCPUs (AMD EPYC, Intel Xeon).", "r²SCAN+rVV10 single point of a slab in our DFT code, 3 runs (108 to 228 atoms): 126 to 513 s each on 16 vCPUs (Intel Xeon)."]}